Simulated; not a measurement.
{"formula": "HgMnPoO6", "space_group": "P312", "property": "band gap", "method": {"name": "HSE06, without phonons or spin–orbit coupling, but for the values that name the coupling", "program": "dft", "known_error": "In our tests on 44 magnetic insulators of 3d metals, HSE06 missed the measured gap, mostly an edge of absorption, by 0.7 eV on average, and was usually too wide."}, "notes": ["Whether the gap is direct is judged in the zone of the magnetic cell, which is twice as large as the crystal's primitive cell and folds its bands.", "That is with the moments along c, and is only an estimate, since a magnet's band edges may be other states in the two methods.", "The remaining notes are on the crystal's structure and ground state.", "Nearly all the compounds of Po from which the hull is built are copies of like elements' compounds, so a missing competing phase is likelier than usual.", "r²SCAN can choose the wrong magnetic order, or give one to a crystal that really has none."], "caution": "The crystal's structure or ground state is in some doubt; see the notes after the results.", "values": {"band_gap_eV": 1.4, "gap_type": "indirect", "least_direct_gap_eV": 1.6, "band_gap_with_spin_orbit_eV": 1.35}, "structure": {"cell": {"a": 5.222, "c": 4.921}, "sites": [["Hg", "1a", 0, 0, 0], ["Mn", "1d", "1/3", "2/3", 0.5], ["Po", "1f", "2/3", "1/3", 0.5], ["O", "6l", 0.0229, 0.3819, 0.7201]], "relaxed_in": "r²SCAN", "starting_structure": "a guess, made by putting other elements into another crystal's structure, with its cell estimated from like compounds, by learned potentials and a fit to DFT's volumes"}, "ground_state": {"method": "r²SCAN", "program": "dft", "energy_above_hull_meV_per_atom": 126, "band_gap_eV": 0.63, "band_gap_with_spin_orbit_eV": 0.58, "magnetic_order": "antiferromagnetic"}, "notes_on_the_results": {"notes": ["The gap with spin–orbit coupling is HSE06's, less the 0.05 eV that the coupling takes from the gap in r²SCAN on this structure.", "The coupling changes the ground state's gap by at most a third, and on average narrows its direct gaps by under a third of the least one, so the bands are taken not to be inverted by it.", "The remaining notes are on the crystal's structure and ground state.", "A non-collinear magnetic order, of which none was calculated, is likely to be lower."]}, "run_times": {"this_property": ["HSE06 single point with band energies (18 atoms, 45 k-points, bands at 10 k-points, spin-polarised): 3.3 min on 16 vCPUs (Intel Xeon)."]}}